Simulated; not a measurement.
{"formula": "Sr2GdO4", "space_group": "Pbam", "property": "dielectric response", "method": {"name": "PBEsol perturbation theory, at 0 K", "program": "dft", "known_error": "In our tests of PBEsol on magnetic insulators, nearly all with a U, the electronic permittivity was typically 17% above the measured one (17 crystals, whose mean errors ran from 5 to 40%), and the static one typically 15% off, mostly too high, and at worst by about 43% (19, many measured at room temperature)."}, "notes": ["HSE06, or a U, can also open a gap in a crystal that is really a metal, and an insulator's response then doesn't apply to it.", "The remaining notes are on the crystal's structure and ground state.", "Without a U, r²SCAN can turn an insulating oxide or halide with moments into a metal.", "r²SCAN can give a metal moments that are too large, or that the real one lacks, and can choose the wrong order."], "caution": "Some of these results are doubtful; see the notes after them.", "values": {"static_permittivity": null, "electronic_permittivity": null, "ionic_permittivity": null, "refractive_index": null, "principal_refractive_indices": null, "birefringence": null, "reflectance_below_the_gap": null, "electronic_polarisability_Å3_per_formula_unit": null, "static_permittivity_tensor": null, "electronic_permittivity_tensor": null, "born_charges_e": null, "infrared_active_frequencies_cm-1": null, "permittivity_that_each_adds": null, "other_optical_frequencies_cm-1": null, "highest_polar_longitudinal_frequency_cm-1": null}, "structure": {"cell": {"a": 6.186, "b": 10.09, "c": 3.607}, "sites": [["Sr", "4g", 0.0685, 0.3221, 0], ["Gd", "2b", 0, 0, 0.5], ["O", "4g", 0.2278, 0.0477, 0], ["O", "4h", 0.1432, 0.8018, 0.5]], "relaxed_in": "r²SCAN", "starting_structure": "a guess, made by putting other elements into another crystal's structure, and relaxing or resizing it with learned potentials"}, "ground_state": {"method": "r²SCAN", "program": "dft", "energy_above_hull_meV_per_atom": 80, "magnetic_order": "ferromagnetic"}, "notes_on_the_results": {"notes": ["No permittivity is given. In r²SCAN the gap is under 0.3 eV, so the crystal was relaxed again in PBEsol. These results are for that crystal, and the structure that is given is the one from which it began. The new cell is 2.6% smaller. In PBEsol the crystal has no gap, so it screens a steady field completely.", "The crystal has no gap in r²SCAN, and a separate run found one of 0.49 eV in HSE06."]}, "run_times": {"this_property": ["PBEsol single point (14 atoms, 48 k-points, spin-polarised): 13 s on 4 vCPUs (AMD EPYC).", "PBEsol single point (14 atoms, 384 k-points, spin-polarised): 20 s on 16 vCPUs (AMD EPYC).", "PBEsol relaxation (14 atoms, 180 k-points, spin-polarised, 7 steps): 14 s on 16 vCPUs (AMD EPYC).", "PBEsol single point with band energies, 2 runs (14 atoms, 384 k-points, spin-polarised): 20 s (bands at 197 k-points) and 21 s (bands at 33 k-points) on 16 vCPUs (AMD EPYC).", "Together these used 21 vCPU-minutes."]}}